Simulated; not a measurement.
{"formula": "Ba3LaIrO6", "space_group": "R-3c", "property": "surface energy and band edges", "of": {"face": "(0 1 -1 2)", "terminations": ["O, with BaLa at 0.66 Å beneath it as cut", "O, with Ba at 0.51 Å beneath it as cut"]}, "method": {"name": "r²SCAN on a slab", "program": "dft"}, "notes": ["The cut breaks 16.1 Ba–O (2.73 to 2.84 Å), 5.4 La–O (2.42 Å) and 2.7 Ir–O (2.13 Å) bonds per nm², for the two new faces together.", "The slab's two sides differ, so its energy and stress are their means, and any pair of numbers is in the order of the terminations.", "The slab is bare and stoichiometric. A learned potential (PET-OMat) chose its cut.", "The values leave out spin–orbit coupling.", "The remaining notes are on the crystal's structure and ground state.", "In our tests on compounds of Rh, Ir, Pd, Pt or Au with oxygen or a halogen, the gap in r²SCAN was typically 30 to 50% narrower than HSE06's, which may itself be too wide.", "With spin–orbit coupling a gap in r²SCAN is usually too narrow, so it needn't be nearer the real one than the gap without."], "caution": "Some of these results are doubtful; see the notes after them.", "structure": {"cell": {"a": 10.361, "c": 11.956}, "sites": [["Ba", "18e", 0.3687, 0, 0.25], ["La", "6a", 0, 0, 0.25], ["Ir", "6b", 0, 0, 0], ["O", "36f", 0.0203, 0.174, 0.3932]], "relaxed_in": "r²SCAN", "starting_structure": "a guess, made by putting other elements into another crystal's structure, and relaxing or resizing it with learned potentials", "slab": {"atoms": 110, "thickness_A": 24.9, "surface_cell": {"a": 7.19, "b": 10.36, "gamma": 90.0}}}, "values": {"mean_surface_energy_J_per_m2": null, "ionisation_energy_eV": null, "electron_affinity_eV": null}, "ground_state": {"method": "r²SCAN", "program": "dft", "energy_above_hull_meV_per_atom": 0, "magnetic_order": "none"}, "notes_on_the_results": {"notes": ["As cut, the slab has an electric field inside, from a polar cut or from charge that passes between its sides, and it wasn't relaxed. Another termination of this face needn't have one. Such a field tilts a slab's levels, and makes its energy depend on its thickness. So its figures are unreliable, and none is given as a value."], "on_the_method": {"known_error": "None applies, since it gives no value."}}, "run_times": {"this_property": ["The learned potential PET-OMat, first guess at the structure, which DFT may not use (22 atoms): 9 s on 4 vCPUs (AMD EPYC).", "The learned potential PET-OMat, screening and relaxations of candidate slabs, 4 runs: from 72 s (at most 128 atoms, 1 face) to 8.8 min (at most 128 atoms, 12 faces) on 16 vCPUs (AMD EPYC), summing to 19 min.", "r²SCAN relaxation in a fixed cell, 6 runs (cell with vacuum): from 2.6 min (44 atoms, 6 k-points, 5 steps) to 75 min (132 atoms, 8 k-points, 6 steps) on 16 vCPUs (AMD EPYC), summing to 2.6 h.", "r²SCAN single point, 14 runs: from 35 s (44 atoms, 40 k-points) to 40 min (66 atoms, 64 k-points, cell with vacuum) on 16 vCPUs, summing to 80 min.", "r²SCAN single point, 5 runs: from 16 s (22 atoms, 36 k-points) to 89 s (44 atoms, 4 k-points, cell with vacuum) on 4 vCPUs, summing to 3.9 min.", "r²SCAN single point (110 atoms, 48 k-points, cell with vacuum): 23 min on 32 vCPUs (AMD EPYC).", "r²SCAN single point with band energies, 3 runs (bands at 17 k-points, cell with vacuum): from 3.0 min (66 atoms, 9 k-points) to 20 min (132 atoms, 8 k-points) on 16 vCPUs (AMD EPYC), summing to 41 min.", "r²SCAN single point with band energies, 2 runs (22 atoms, bands at 1 k-point): 14 s (3×3×3 k-mesh) and 17 s (32 k-points) on 4 vCPUs (Intel Xeon).", "HSE06 single point with band energies (22 atoms, 32 k-points, bands at 2 k-points): 2.4 min on 16 vCPUs (AMD EPYC).", "HSE06 single point (44 atoms, 4 k-points, cell with vacuum): 17 min on 16 vCPUs (Intel Xeon).", "HSE06 single point (66 atoms, 6 k-points, cell with vacuum): 66 min on 32 vCPUs (AMD EPYC).", "HSE06 single point, unfinished (88 atoms, 6 k-points, cell with vacuum): 5.0 h on 32 vCPUs (Intel Xeon).", "Together these used 291 vCPU-hours.", "These runs were for 5 cuts of its faces together."]}}